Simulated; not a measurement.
{"material": "P4₂/mnm IrO₂(110) on P-3m1 Bi₄GeTe₇(0001)", "family": "metals on semiconductors and insulators", "design": {"substrate": "Bi4GeTe7", "film": "IrO2", "fit": 1}, "method": "Our DFT code. r²SCAN+rVV10 with PAW at 480 eV and a dipole correction, on two stoichiometric slabs that meet at one interface, in vacuum. A metal's slab is about 12 Å thick, and another's about 18 to 22 Å, or less in the densest crystals. The learned potential PET-MAD, with D3, thins the strained film, relaxes each slab's far face, and searches the placings of a few stored endings. It moves a magnetic metal, and some other magnets, only as a whole, and those thin as a usual metal does. For up to three pairs of endings, DFT then relaxes up to 6 Å on each side of the interface, with the rest of the film rigid, and the same atoms of each slab alone. The values are those of the pair with the highest work of separation less the cost of its two cuts, which is the potential's less what the bare slabs gain in DFT. Band edges are the unstrained bulk crystals' in HSE06, plus spin–orbit shifts from r²SCAN in VASP where an element is as heavy as Cu (in a magnet, only with Se, Br, Te or I). They are lined up by the atoms' potentials in each slab's middle, and followed to the interface along any field there. Where a metal's carriers enter r²SCAN's own bands, they are read just behind the relaxed atoms. The crystals were relaxed once beforehand in VASP's r²SCAN+rVV10, and PET-MAD ranked their faces.", "check_against_measurements": {"summary": "The barriers were compared with published measurements on 249 pairs, whatever face was measured and with a pair's two barriers related by its measured gap, and were 0.45 eV off for electrons and 0.53 for holes (root mean square), with the largest misses on wide gaps. Their differences between two substrates under one metal beat predicting none, though for electrons only narrowly without the gaps of over 5 eV, but those between two metals on one substrate didn't: they were 0.44 eV off against 0.38, though 70% of those measured at 0.2 eV or more had the right sign. The works were compared with those of 62 pairs, mostly from liquid drops on ceramics or glass and then raised by 28% (the median by which the solid metals' calculated surface energies exceed their liquids' measured surface tensions), and were 0.76 J/m² too high on average, most of all on nitrides, SiC and diamond, and their differences were worse than predicting none (1.04 against 0.54 J/m²). The dipole is unchecked. Where two metals' barriers were calculated to differ by 0.65 eV or more, the measured difference was typically a third of that, so a ranking of metals is the calculation's, and may not hold in real contacts. The 25 electron barriers that were calculated at 0.6 eV or less, with 1.5 eV or more for holes, were 0.5 eV too low on average. About a fifth of the library was added after this comparison: most of its magnets, ordered alloys and semimetals, every crystal of over 24 atoms, and those with Pr, Nd or a noble gas. Eleven electron barriers with those metals, seven of them Cr's, were then 0.77 eV off, or 0.43 without Cr on BN, which was 2.2 eV too low. Three more were stopped unfinished.", "properties": {"electron barrier": {"bar": "missed, with an error in a change of substrate of 0.63 eV, against a bar of 0.40 and 1.31 for predicting no change", "least_change_taken_as_resolved": "0.65 eV"}, "hole barrier": {"bar": "missed, with an error in a change of substrate of 0.80 eV, against a bar of 0.40 and 1.71 for predicting no change", "least_change_taken_as_resolved": "0.8 eV"}}, "failed": {"a barrier's change between two metals on one substrate": "an error of 0.44 eV, against a bar of 0.40 and 0.38 for predicting no change", "work of separation": "an error in a change of 1.04 J/m², against a bar of 0.45 and 0.54 for predicting no change"}}, "known_limit": "Against measurements of liquid metals on crystals with a gap, this method's works of separation did worse than predicting no change. They are those of ideal, clean faces, and can be many times the measured ones, above all on diamond, SiC and nitrides.", "no_result": "The band edges of bulk Bi₄GeTe₇ couldn't be calculated, so no DFT was run on the interface. The electrons did not reach self-consistency.", "run_times": ["structure search with the learned potential PET-MAD and D3 (192 atoms): 685 s on 16 vCPUs (AMD EPYC).", "r²SCAN+rVV10 potentials and edges of a bulk crystal in our DFT code (12 atoms): 7 s on 16 vCPUs (AMD EPYC).", "HSE06 band edges of a bulk crystal in our DFT code (12 atoms): 29 s on 16 vCPUs (AMD EPYC).", "a step, with no result: 416 s on 16 vCPUs (AMD EPYC)."]}